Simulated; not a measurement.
{"reaction": "SiCl4 + (CH3)2NNH2 → SiCl3NHN(CH3)2 + HCl", "what": "Protolysis in the gas: the CH3N(CH3)NH of (CH3)2NNH2 takes the place of Cl on Si, and that leaves with its H.", "about": "One reaction of two uncharged molecules in the gas. The first is a precursor for atomic layer or chemical vapour deposition, a fragment of one or the product of its earlier exchanges, and the other a co-reactant, etchant, by-product or radical that it may meet. Such reactions run where doses overlap, and are only analogues of those on a surface. The reaction was listed by rule, so the same pair may react faster in another way, and its molecules may never have been made. Each is taken as a monomer, though some, such as BH3 and many of Al's, dimerise. Formulas show which atoms are joined, and no multiple bonds.", "method": {"program": "PySCF 2.15.1, in Gaussian basis sets with density fitting. Elements beyond Kr have scalar-relativistic core potentials, and lighter ones no relativity.", "search": "The learned potential OrbMol-v2 searched each molecule's shapes, conformers and spins. It sought the path from random guesses with the bonds half made, and by drawing the free molecules together, and followed each saddle down on both sides. Isomers of one complex are taken to interconvert freely.", "structures": "The lowest few forms of each molecule and the lowest path's saddles were relaxed in ωB97X-D3(BJ), in def2-TZVP with def2-SVP on C and H. So were that path's intermediates, and the reactants' complex and the deepest one where the potential binds them by over 34 kJ/mol, in one whole spin. That functional also gave the harmonic vibrations (by finite differences), the dipoles, the Mayer bond orders and the Hirshfeld charges, whose free atoms are spherical, spin-restricted Hartree–Fock ones.", "energies": "Single points on those structures in def2-TZVPD, with no counterpoise correction. ωB97M-V is the main method, and each molecule has the spin that is lowest in it. Open shells are unrestricted, and so is a singlet saddle, pair's complex or molecule with a partly filled d shell, where ωB97X-D3(BJ) finds that lower. Those states were tested for stability only in that functional, from which the others start. The d⁰ molecules of Cr, Ru and Os were tested too, unless a doubt says otherwise, but are taken as open shells only where all four functionals prefer that by 8 kJ/mol or more, since exact exchange favours it. Other singlet molecules are restricted and untested. r²SCAN has no exact exchange, and usually puts barriers too low. Spin–orbit coupling is left out, but for the levels of free O, OH and halogen atoms, which are from separate first-order PBE0 runs in our DFT code.", "CCSD(T)": "On restricted Hartree–Fock orbitals with a frozen core, in def2-TZVPP, plus MP2's change on going to def2-QZVPP. It isn't extrapolated to a complete basis. Transition metals' outer s and p shells, and the d shells of Ga to Br and In to I, are correlated in these valence bases with no counterpoise correction, which overbinds their saddles and complexes (by up to 26 kJ/mol, or 39%, in a few tests in MP2).", "thermal_terms": "Ideal gases at 1 bar, of rigid rotors with unscaled harmonic vibrations, each in one conformer. The entropy of modes under about 100 cm⁻¹ is damped by Grimme's formula. All the methods share these terms.", "rates": "Transition-state theory from the free reactants over each saddle, with Eckart's tunnelling. That is in series with their meeting, as hard spheres 5 Å across, and with the products' parting, by detailed balance with such a meeting (or for a single product, with its falling apart at kT/h). They're forward rates, in the limit of high pressure, with any complex in a steady state. An error of 10 kJ/mol changes one eightfold at 300 °C. The shared entropies' error can be tenfold too, and isn't in the spread."}, "known_errors": ["Against measurements on small molecules, ωB97M-V missed three of our five marks. Its reaction enthalpies are off by 7 kJ/mol on average (8%) in 27 cases with no transition metal, which passed, and by 20 (24%) in 14 with one, which missed. Its 16 rates of abstraction are off threefold on average, which passed. Its 12 other rates are off twentyfold, and their changes between like cases by 106%, which missed. The worst are its only two of transition metals: Ti(NMe2)4 with NH3 is ten million times too slow, for no known reason, and Fe(CO)4 with H2, which changes spin, 20,000 times too fast. Its 20 activation energies are off by 7 kJ/mol (42%), which missed. In that order CCSD(T), which lacks that Ti case, is off by 6%, 16%, elevenfold, eightfold and 21%. Four more cases have no calculated rate. Nearly all the rates are of silanes and germanes, and none is of Mo, W, Ru, Rh or Ir, nor of an exchange between centres, a silylation, an addition to an oxo or a transfer of O.", "In 47 random cases with a rate, most of them small, a separate search from other random starts gave one over ten times higher in 1 (2%), by 300,000 times, and over ten times lower in 2.", "DFT refines only the potential's lowest saddle for a stage, unless that fails. "], "molecules": {"SiCl4": {"spin": "singlet", "reacting_bonds": ["Si–Cl 2.02 Å, order 1.25"], "charges_e": ["Si +0.34"], "dipole_D": 0.01, "symmetry_number": 12}, "(CH3)2NNH2": {"spin": "singlet", "reacting_bonds": ["H–N 1.01 Å, order 0.99"], "dipole_D": 1.7, "symmetry_number": 1}, "SiCl3NHN(CH3)2": {"spin": "singlet", "reacting_bonds": ["Si–N 1.68 Å, order 1.25; summed over that group's 2 donor atoms, 1.29"], "charges_e": ["Si +0.37"], "dipole_D": 3.4, "symmetry_number": 1}, "HCl": {"spin": "singlet", "reacting_bonds": ["H–Cl 1.28 Å, order 0.99"], "dipole_D": 1.26, "symmetry_number": 1}}, "reaction_enthalpy_at_298_K_kJ_mol": {"ωB97M-V": 6.1, "PW6B95-D3(BJ)": 9.4, "PBE0-D3(BJ)": 8.9, "r²SCAN-D4": 9.6, "CCSD(T)": 4.6, "range": "5.0 kJ/mol, of values near zero", "signs": "agree"}, "of_which_zero_point_kJ_mol": -13.0, "reaction_entropy_at_298_K_J_mol_K": -13.2, "ωB97M-V_reaction_free_energy_at_1_bar_kJ_mol": {"100 °C": 11.7, "200 °C": 14.0, "300 °C": 16.2, "400 °C": 18.3}, "paths": [{"whole_spin": "singlet", "tries": 144, "path": "The lowest found. A lower one may exist.", "stages": [{"saddle_between": "the reactants' complex and the products' complex, by descents on the potential, whose saddle is like this one", "imaginary_mode_cm-1": "180i", "enthalpy_over_the_free_reactants_at_298_K_kJ_mol": {"ωB97M-V": 65.3, "PW6B95-D3(BJ)": 68.9, "PBE0-D3(BJ)": 60.5, "r²SCAN-D4": 61.7, "CCSD(T)": 70.5, "range": "10.0 kJ/mol, 15% of their mean size", "signs": "agree"}, "of_which_zero_point_kJ_mol": 1.9, "entropy_at_298_K_J_mol_K": -169.7, "parting": ["Si–Cl 2.86 Å, order 0.33", "H–N 1.09 Å, order 0.72"], "forming": ["Si–N 1.84 Å, order 0.89; summed over that group's 2 donor atoms, 0.93", "H–Cl 1.82 Å, order 0.34"], "charge_on_the_first_reactants_atoms_e": -0.34, "structure_Å": "Cl 0.00 0.00 0.00; Si 2.30 1.69 -0.27; Cl 3.20 0.21 0.73; Cl 1.13 3.00 0.71; Cl 3.85 2.87 -0.93; C 2.01 -0.91 -2.90; H 1.73 -1.37 -1.95; H 2.80 -1.51 -3.38; H 1.13 -0.87 -3.57; N 2.57 0.42 -2.65; C 2.94 1.13 -3.86; H 2.08 1.29 -4.54; H 3.39 2.10 -3.60; H 3.70 0.54 -4.39; N 1.60 1.20 -1.90; H 0.77 0.61 -1.54; H 1.25 2.00 -2.43"}]}], "rates": {"°C": [100, 200, 300, 400], "log10_rate_constant_cm3_per_molecule_and_s": {"ωB97M-V": [-24.5, -22.5, -21.2, -20.3], "PW6B95-D3(BJ)": [-25.0, -22.9, -21.5, -20.5], "PBE0-D3(BJ)": [-23.8, -22.0, -20.8, -19.9], "r²SCAN-D4": [-24.0, -22.1, -20.9, -20.0], "CCSD(T)": [-25.3, -23.1, -21.7, -20.7], "range": [1.5, 1.1, 0.9, 0.8]}, "ωB97M-V_log10_chance_per_collision": [-15.1, -13.1, -11.8, -10.9], "ωB97M-V_limited_at_300_°C_by": "a saddle", "ωB97M-V_tunnelling_factor_at_the_highest_saddle": [1.0, 1.0, 1.0, 1.0]}, "run_times": ["search over shapes, conformers and spins, with the learned potential OrbMol-v2, 4 runs (2 to 15 atoms): 10 to 28 s each on 4 vCPUs (AMD EPYC, Intel Xeon).", "ωB97X-D3(BJ) relaxations and vibrations, and single points in four functionals, in PySCF, 2 runs (5 to 15 atoms): 105 to 913 s each on 8 vCPUs (AMD EPYC, Intel Xeon).", "ωB97X-D3(BJ) relaxations and vibrations, and single points in four functionals, in PySCF, 2 runs (2 to 12 atoms): 8 to 291 s each on 4 vCPUs (AMD EPYC).", "search for a reaction's path, with the learned potential OrbMol-v2, 2 runs (17 atoms): 408 to 449 s each on 16 vCPUs (AMD EPYC).", "ωB97X-D3(BJ) saddle search and vibrations, and single points in four functionals, in PySCF (17 atoms): 1,200 s on 16 vCPUs (Intel Xeon).", "CCSD(T) in a triple-zeta basis, and MP2 in that and a quadruple-zeta one, in PySCF (17 atoms): 4,897 s on 32 vCPUs (AMD EPYC).", "CCSD(T) in a triple-zeta basis, and MP2 in that and a quadruple-zeta one, in PySCF, 2 runs (5 to 12 atoms): 164 to 357 s each on 8 vCPUs (AMD EPYC).", "CCSD(T) in a triple-zeta basis, and MP2 in that and a quadruple-zeta one, in PySCF (15 atoms): 3,340 s on 16 vCPUs (Intel Xeon).", "CCSD(T) in a triple-zeta basis, and MP2 in that and a quadruple-zeta one, in PySCF (2 atoms): 4 s on 4 vCPUs (AMD EPYC)."]}